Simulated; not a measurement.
{"material": "P-43m Cu₃NbS₄(110) on I-42d CuBSe₂(101)", "family": "junctions of semiconductors and insulators", "design": {"substrate": "CuBSe2", "film": "Cu3NbS4", "fit": 1}, "method": "One abrupt interface between two stoichiometric slabs in vacuum, at 0 K, with the film strained to the substrate. Indices are on the axes of each space group's standard setting. Each crystal was relaxed beforehand in r²SCAN+rVV10 in VASP. The learned potential PET-MAD ranked its faces and endings, and with D3 chose the arrangement, and but for magnetic metals and some other magnets set the film's thinning and inner displacements and each slab's far face, which DFT holds as they are. r²SCAN+rVV10 in our DFT code (PAW, 480 eV, dipole correction) relaxed up to 6 Å on each side of the interface, and the same atoms of each slab alone, for up to three pairs of endings. The values are those of the pair with the highest work of separation less the cost of its two cuts, which is the potential's less what the bare slabs gain in DFT. That pair's bare film is then compared, by its shape, with a table, made once beforehand, of the substrates that this library's calculations relaxed for the same cut of its face. Here the most like of them lies clearly above the lowest in a cell that tiles this one, of those with no more paired anions. So the film is also started from that lowest slab, strained to fit, and relaxed and run in the same way as the search's. It ends 0.19 J/m² lower, so the work of separation, the film's bare levels and the dipole are that film's. The field that carries the film's band edges to the interface in the joined cell is still fitted with the search's own film. Band edges are those of the unstrained bulk crystals in HSE06, plus any spin–orbit shift, lined up by the atoms' potentials in each slab's middle, and followed to the interface along any field there. The spin–orbit shifts of CuBSe₂ and Cu₃NbS₄ are from r²SCAN in VASP.", "check_against_measurements": {"summary": "The valence offsets were compared with published measurements on 103 pairs, whatever face was measured, and the conduction offsets on 40, many of them derived from measured gaps. They were 0.91 and 0.93 eV off (root mean square). Half of the valence offsets were within 0.38 eV, but 19 missed by over 1 eV, and the worst by 3.9 eV. Sorted afterwards, those with a face that is said to be made neutral by a partly filled plane, or with a warning of a field, did no better than predicting no change, and those with a gap of over 6 eV were about 1.2 eV off. The work and the dipole are unchecked. About a fifth of the library was added after this comparison: most of its magnets, ordered alloys and semimetals, every crystal of over 24 atoms, and those with Pr, Nd or a noble gas.", "properties": {"valence offset": {"bar": "missed, with a mean error in a change of 0.92 eV, against a bar of 0.35 and 1.76 for predicting no change", "least_change_taken_as_resolved": "0.95 eV"}, "conduction offset": {"bar": "missed, with a mean error in a change of 0.70 eV, against a bar of 0.35 and 1.42 for predicting no change", "least_change_taken_as_resolved": "0.95 eV"}}}, "known_limit": "Our DFT code often warns that a k-mesh, which is shifted off Γ, lacks the crystal's symmetry. For 107 bulk crystals with that warning, the HSE06 gaps were within 0.1 eV of VASP's. Its effect on the slabs is untested.", "warnings": ["Nothing tests how far the two crystals would react in time, or whether this interface could be grown. Other faces, endings or oxygen contents can give very different values."], "caution": "Some of these results are doubtful; see the notes after them.", "substrate": {"formula": "CuBSe2", "space_group": "I-42d", "lattice_lengths_A": [5.273, 5.273, 9.643], "face": "(101)", "cells_in_the_ending": 1, "outer_planes_before_relaxing": "Cu, Se at 0.6 Å, Cu at 1.2 Å, Se at 1.9 Å", "on_the_relaxed_bare_face": "each element's outermost atom lies at a depth of 0.0 Å for Se, 0.3 Å for Cu and 1.9 Å for B", "hse06_gap_eV": 2.34, "r2scan_rvv10_gap_without_spin_orbit_coupling_eV": 1.66, "spin_orbit_coupling_included": true, "bare_ionisation_energy_eV": 5.24, "bare_electron_affinity_eV": 2.89}, "film": {"formula": "Cu3NbS4", "space_group": "P-43m", "lattice_lengths_A": [5.448, 5.448, 5.448], "face": "(110)", "cells_in_the_ending": 1, "outer_planes_before_relaxing": "CuS, CuNbS₂ at 1.9 Å (the cut goes through a plane of Cu₂S₂, and leaves it partly filled, with CuS)", "on_the_relaxed_bare_face": "each element's outermost atom lies at a depth of 0.0 Å for S, 1.7 Å for Nb and 1.9 Å for Cu", "note": "The lattice lengths are the unstrained crystal's, and the bare levels the strained film's.", "hse06_gap_eV": 2.58, "r2scan_rvv10_gap_without_spin_orbit_coupling_eV": 1.81, "spin_orbit_coupling_included": true, "bare_ionisation_energy_eV": 7.42, "bare_electron_affinity_eV": 4.84}, "fit": "2 cells of Cu₃NbS₄(110) on 3 of CuBSe₂(101), with [1-11] along [1-3-1], in 86.9 Å² and 176 atoms; the film is strained by +2.7% and +0.9% in the plane and −1.3% along its normal", "values": {"valence_offset_eV": -0.91, "conduction_offset_eV": -0.68, "work_of_separation_J_per_m2": 0.63, "shortest_distance_across_A": 2.2, "interface_dipole_eV": 1.26, "alignment": "staggered (type II), with the lower conduction edge in Cu₃NbS₄ and the higher valence edge in CuBSe₂"}, "standard_errors": {}, "definitions": {"valence_offset_eV": "The film's valence edge less the substrate's.", "conduction_offset_eV": "The film's conduction edge less the substrate's.", "work_of_separation_J_per_m2": "The energy to part the interface into two relaxed slabs, with the film still strained.", "shortest_distance_across_A": "The shortest distance between an atom of the substrate and one of the film.", "interface_dipole_eV": "How far joining raises the film's levels against the substrate's, from where a common vacuum level puts them."}, "search": ["the learned potential PET-MAD, with D3's dispersion, relaxed 64 placings of 2 pairs of endings, and has a work of separation of 0.87 J/m² for this one, against its own bare slabs", "CuBSe₂ ends, before relaxing and in one cell of its face, in Cu, Se at 0.6 Å, Cu at 1.2 Å, Se at 1.9 Å", "Cu₃NbS₄ ends, before relaxing and in one cell of its face, in CuS, CuNbS₂ at 1.9 Å (the cut goes through a plane of Cu₂S₂, and leaves it partly filled, with CuS)"], "other_endings": ["with CuBSe₂ ending in Se, B at 0.4 Å, Se at 0.9 Å, B at 1.5 Å, the search's own cells rank 0.14 J/m² behind in the same DFT, and that pair was taken no further"], "bonding": "shortest distance across 2.20 Å (S–Cu, the film's atom first); contacts within 1.17 times their covalent radii and 0.7 Å of both atoms' shortest: S–Cu 4.6 per nm² at 2.20–2.36 Å, Cu–Se 2.3 per nm² at 2.32–2.55 Å, Cu–Cu 2.3 per nm² at 2.52–2.70 Å, Nb–Cu 1.2 per nm² at 2.85 Å", "structure": {"cell_A": [[7.91, 5.495, 0.0], [-7.91, 5.495, 0.0], [0.0, 0.0, 51.2]], "symbols": "Se B Se B Se Cu Se Cu Se B Se B Se Cu Se Cu Se B Se B Se Cu Se Cu Se B Se B Se Cu Se Cu Se B Se B Se Cu Se Cu Se B Se B Se Cu Se Cu Se B Se B Se Cu Se Cu Se B Se B Se Cu Se Cu Se B Se B Se Cu Se Cu Se B Se B Se Cu Se Cu Se B Se B Se Cu Se Cu Se B Se B Se Cu Se Cu Cu S Cu Nb S S S Cu Cu S Cu Nb S S S Cu Cu S Cu Nb S S S Cu Cu S Cu Nb S S S Cu Cu S Cu Nb S S S Cu Cu S Cu Nb S S S Cu Cu S Cu Nb S S S Cu Cu S Cu Nb S S S Cu Cu S Cu Nb S S S Cu Cu S Cu Nb S S S Cu", "substrate_atoms": 96, "positions_from_the_learned_potential_A": [[1.28, 6.02, 6.79], [0.29, 7.49, 7.67], [1.09, 9.31, 7.49], [2.63, 5.41, 8.21], [-1.4, 7.13, 8.6], [2.58, 8.97, 9.34], [-3.71, 5.07, 9.96], [0.0, 6.79, 10.5], [1.32, 8.59, 11.31], [-0.0, 10.15, 11.69], [-1.56, 6.36, 12.26], [2.64, 8.05, 12.83], [-3.96, 4.12, 13.2], [-0.0, 5.93, 13.99], [1.56, 7.62, 14.57], [-0.0, 9.31, 15.15], [-1.32, 5.62, 15.94], [2.64, 7.2, 16.3], [-4.2, 3.39, 16.88], [-5.27, 5.08, 17.46], [1.32, 6.65, 17.83], [-0.0, 8.46, 18.62], [-6.35, 4.67, 19.2], [2.6, 6.29, 19.8], [-1.29, 8.12, 20.57], [-5.28, 4.25, 20.94], [1.04, 5.89, 21.52], [-0.03, 7.58, 22.17], [1.31, 9.24, 22.47], [-2.5, 5.6, 23.37], [-0.72, 7.11, 23.99], [-4.85, 3.82, 24.08], [-3.99, 6.02, 6.79], [-4.98, 7.49, 7.67], [3.73, 3.81, 7.49], [-2.64, 5.41, 8.21], [1.24, 1.63, 8.6], [-2.69, 8.97, 9.34], [6.84, 5.07, 9.96], [-5.27, 6.79, 10.5], [3.95, 3.1, 11.31], [2.63, 4.66, 11.69], [1.08, 0.86, 12.26], [-2.64, 8.05, 12.83], [-1.32, 9.62, 13.2], [-5.27, 5.93, 13.99], [-3.71, 7.62, 14.57], [2.64, 3.82, 15.15], [-6.59, 5.62, 15.94], [-2.64, 7.2, 16.3], [-1.56, 8.89, 16.88], [5.27, 5.08, 17.46], [-3.96, 6.65, 17.83], [2.64, 2.97, 18.62], [4.2, 4.64, 19.18], [-2.68, 6.34, 19.82], [1.28, 2.64, 20.51], [5.28, 4.16, 20.9], [-4.21, 5.9, 21.6], [2.5, 2.08, 22.1], [3.93, 3.61, 22.38], [0.11, 0.28, 23.09], [1.52, 1.93, 23.91], [-2.55, 8.45, 24.11], [6.56, 6.02, 6.79], [-2.35, 1.99, 7.67], [-1.55, 3.81, 7.49], [-0.01, 10.91, 8.21], [3.87, 7.13, 8.6], [-0.06, 3.47, 9.34], [1.57, 5.07, 9.96], [5.28, 6.79, 10.5], [-1.32, 3.1, 11.31], [-2.64, 4.66, 11.69], [3.71, 6.36, 12.26], [-0.0, 2.55, 12.83], [1.32, 4.12, 13.2], [5.27, 5.93, 13.99], [-1.08, 2.13, 14.57], [-2.64, 3.82, 15.15], [3.96, 5.62, 15.94], [-0.0, 1.7, 16.3], [1.08, 3.39, 16.88], [-0.0, 5.08, 17.46], [-1.32, 1.16, 17.83], [-2.64, 2.97, 18.62], [-1.09, 4.66, 19.19], [-0.04, 0.82, 19.79], [3.89, 8.16, 20.46], [-0.05, 4.19, 20.94], [6.3, 5.89, 21.51], [-2.68, 2.17, 21.93], [-1.33, 3.64, 22.44], [2.87, 5.63, 22.91], [4.29, 7.29, 23.72], [-1.68, 1.37, 25.04], [-5.22, 5.72, 44.02], [-3.44, 4.48, 44.41], [-3.2, 8.68, 42.49], [-3.12, 5.93, 42.59], [-5.08, 7.27, 42.44], [-1.31, 7.31, 42.54], [-3.09, 4.63, 40.67], [-1.15, 5.98, 40.65], [-5.06, 5.87, 40.6], [0.83, 4.61, 40.61], [0.84, 8.7, 38.74], [0.83, 5.95, 38.73], [-1.06, 7.29, 38.73], [-5.19, 7.27, 38.73], [0.82, 4.61, 36.85], [-5.11, 5.92, 36.83], [-1.15, 5.92, 36.84], [-3.13, 4.62, 36.81], [-3.11, 8.7, 34.94], [-3.13, 5.95, 34.93], [-5.01, 7.29, 34.93], [-1.23, 7.27, 34.93], [-3.13, 4.61, 33.05], [-1.16, 5.92, 33.02], [-5.11, 5.92, 33.03], [0.83, 4.62, 33.01], [0.84, 8.7, 31.13], [0.83, 5.95, 31.13], [-1.06, 7.29, 31.13], [-5.19, 7.27, 31.13], [0.82, 4.61, 29.25], [-5.08, 5.83, 29.27], [-1.2, 5.87, 29.28], [-3.14, 4.53, 29.17], [-3.21, 8.65, 27.68], [-3.15, 5.97, 27.34], [-5.06, 7.25, 27.45], [-1.33, 7.32, 27.51], [-3.3, 4.69, 25.39], [-4.92, 6.28, 25.3], [2.69, 5.72, 44.02], [4.47, 4.48, 44.41], [-3.2, 3.18, 42.49], [4.79, 5.93, 42.59], [2.83, 7.27, 42.44], [-1.31, 1.82, 42.54], [4.82, 4.63, 40.67], [6.76, 5.98, 40.65], [2.85, 5.87, 40.6], [0.83, 10.11, 40.61], [0.84, 3.2, 38.74], [-7.08, 5.95, 38.73], [-1.06, 1.8, 38.73], [2.72, 7.27, 38.73], [0.82, 10.11, 36.85], [2.8, 5.92, 36.83], [6.76, 5.92, 36.84], [4.78, 4.62, 36.81], [-3.11, 3.2, 34.94], [4.78, 5.95, 34.93], [2.9, 7.29, 34.93], [-1.23, 1.78, 34.93], [4.78, 4.61, 33.05], [6.75, 5.92, 33.02], [2.8, 5.92, 33.03], [0.83, 10.11, 33.01], [0.84, 3.2, 31.13], [-7.08, 5.95, 31.13], [-1.06, 1.8, 31.13], [2.72, 7.27, 31.13], [0.82, 10.1, 29.25], [2.8, 5.96, 29.2], [6.78, 5.95, 29.21], [4.79, 4.73, 29.31], [-3.16, 3.16, 27.3], [4.79, 5.88, 27.31], [2.87, 7.23, 27.24], [-1.23, 1.78, 27.2], [4.52, 4.29, 25.66], [2.94, 5.92, 25.39]], "relaxed_positions_A": [[1.28, 6.02, 6.79], [0.29, 7.49, 7.67], [1.09, 9.31, 7.49], [2.63, 5.41, 8.21], [-1.4, 7.13, 8.6], [2.58, 8.97, 9.34], [-3.71, 5.07, 9.96], [0.0, 6.79, 10.5], [1.32, 8.59, 11.31], [-0.0, 10.15, 11.69], [-1.56, 6.36, 12.26], [2.64, 8.05, 12.83], [-3.96, 4.12, 13.2], [0.0, 5.93, 13.99], [1.56, 7.62, 14.57], [0.0, 9.31, 15.15], [-1.32, 5.62, 15.94], [2.64, 7.2, 16.3], [-4.2, 3.39, 16.88], [-5.27, 5.08, 17.46], [1.32, 6.65, 17.83], [0.0, 8.46, 18.62], [-6.35, 4.67, 19.2], [2.59, 6.29, 19.8], [-1.3, 8.12, 20.56], [-5.27, 4.25, 20.94], [1.03, 5.89, 21.52], [-0.05, 7.59, 22.15], [1.31, 9.23, 22.47], [-2.5, 5.58, 23.36], [-0.74, 7.12, 23.99], [-4.83, 3.85, 24.07], [-3.99, 6.02, 6.79], [-4.98, 7.49, 7.67], [3.73, 3.81, 7.49], [-2.64, 5.41, 8.21], [1.24, 1.63, 8.6], [-2.69, 8.97, 9.34], [6.84, 5.07, 9.96], [-5.27, 6.79, 10.5], [3.95, 3.1, 11.31], [2.63, 4.66, 11.69], [1.08, 0.86, 12.26], [-2.64, 8.05, 12.83], [-1.32, 9.62, 13.2], [-5.27, 5.93, 13.99], [-3.71, 7.62, 14.57], [2.64, 3.82, 15.15], [-6.59, 5.62, 15.94], [-2.64, 7.2, 16.3], [-1.56, 8.89, 16.88], [5.27, 5.08, 17.46], [-3.96, 6.65, 17.83], [2.64, 2.97, 18.62], [4.2, 4.65, 19.18], [-2.68, 6.33, 19.82], [1.29, 2.63, 20.52], [5.28, 4.16, 20.89], [-4.2, 5.9, 21.6], [2.51, 2.06, 22.09], [3.92, 3.61, 22.38], [0.08, 0.27, 23.09], [1.53, 1.91, 23.91], [-2.56, 8.46, 24.11], [6.56, 6.02, 6.79], [-2.35, 1.99, 7.67], [-1.55, 3.81, 7.49], [-0.01, 10.91, 8.21], [3.87, 7.13, 8.6], [-0.06, 3.47, 9.34], [1.57, 5.07, 9.96], [5.28, 6.79, 10.5], [-1.32, 3.1, 11.31], [-2.64, 4.66, 11.69], [3.71, 6.36, 12.26], [0.0, 2.55, 12.83], [1.32, 4.12, 13.2], [5.27, 5.93, 13.99], [-1.08, 2.13, 14.57], [-2.64, 3.82, 15.15], [3.96, 5.62, 15.94], [0.0, 1.7, 16.3], [1.08, 3.39, 16.88], [0.0, 5.08, 17.46], [-1.32, 1.16, 17.83], [-2.64, 2.97, 18.62], [-1.09, 4.66, 19.2], [-0.05, 0.82, 19.8], [3.9, 8.15, 20.47], [-0.04, 4.18, 20.94], [6.29, 5.88, 21.51], [-2.69, 2.16, 21.93], [-1.32, 3.62, 22.46], [2.86, 5.64, 22.89], [4.3, 7.29, 23.75], [-1.66, 1.31, 25.04], [-5.23, 5.72, 44.02], [-3.44, 4.49, 44.42], [-3.2, 8.68, 42.5], [-3.12, 5.93, 42.6], [-5.08, 7.27, 42.45], [-1.31, 7.31, 42.54], [-3.09, 4.63, 40.68], [-1.16, 5.98, 40.66], [-5.07, 5.87, 40.61], [0.83, 4.61, 40.62], [0.84, 8.7, 38.75], [0.82, 5.96, 38.74], [-1.06, 7.29, 38.74], [-5.19, 7.27, 38.74], [0.82, 4.62, 36.86], [-5.12, 5.92, 36.83], [-1.16, 5.93, 36.84], [-3.13, 4.62, 36.82], [-3.11, 8.7, 34.94], [-3.13, 5.96, 34.94], [-5.02, 7.29, 34.94], [-1.24, 7.27, 34.94], [-3.14, 4.62, 33.06], [-1.16, 5.92, 33.03], [-5.11, 5.93, 33.04], [0.82, 4.62, 33.02], [0.84, 8.7, 31.14], [0.82, 5.96, 31.13], [-1.06, 7.29, 31.13], [-5.19, 7.27, 31.13], [0.82, 4.61, 29.25], [-5.09, 5.83, 29.27], [-1.19, 5.88, 29.29], [-3.13, 4.52, 29.2], [-3.21, 8.66, 27.67], [-3.14, 5.96, 27.36], [-5.05, 7.25, 27.44], [-1.32, 7.32, 27.51], [-3.28, 4.69, 25.41], [-4.95, 6.23, 25.31], [2.68, 5.72, 44.02], [4.47, 4.49, 44.42], [-3.2, 3.18, 42.5], [4.79, 5.93, 42.6], [2.83, 7.27, 42.45], [-1.31, 1.82, 42.54], [4.82, 4.63, 40.68], [6.75, 5.98, 40.66], [2.84, 5.87, 40.61], [0.83, 10.11, 40.62], [0.84, 3.2, 38.75], [-7.09, 5.96, 38.74], [-1.06, 1.8, 38.74], [2.72, 7.27, 38.74], [0.82, 10.11, 36.86], [2.79, 5.92, 36.83], [6.75, 5.93, 36.84], [4.78, 4.62, 36.82], [-3.11, 3.2, 34.94], [4.78, 5.96, 34.94], [2.89, 7.29, 34.94], [-1.24, 1.78, 34.94], [4.77, 4.62, 33.06], [6.75, 5.92, 33.03], [2.8, 5.93, 33.04], [0.82, 10.11, 33.02], [0.84, 3.2, 31.14], [-7.09, 5.96, 31.13], [-1.06, 1.8, 31.13], [2.72, 7.27, 31.13], [0.82, 10.1, 29.26], [2.8, 5.96, 29.21], [6.78, 5.96, 29.2], [4.79, 4.74, 29.32], [-3.15, 3.17, 27.3], [4.77, 5.88, 27.3], [2.87, 7.25, 27.26], [-1.24, 1.78, 27.19], [4.53, 4.31, 25.66], [2.91, 5.93, 25.39]], "largest_force_eV_per_A": 0.041}, "notes_on_the_results": {"warnings": ["Cu₃NbS₄'s bare levels, and so the dipole, are those of its partly filled plane, and may be far from a real surface's. So may the line-up, where the crystals hardly bond.", "The joined cell has rearranged, moving an atom of Cu in CuBSe₂ by 2.7 Å, and another search could end elsewhere.", "The crystals have begun to react or mix, and the values include that. These atoms have lost at least half of their shortest bonds to their own crystal, and are bonded to the other: 1 Cu of CuBSe₂ (from Se to S).", "Alone, the slab of Cu₃NbS₄ has rearranged, moving an atom of Cu by 4.0 Å. Its bare levels are that slab's, and the work is measured against it.", "The joined cell is the search's own, and wasn't started again from the lower bare film, so it may not be the lowest. A lower one would have a higher work, and could have another line-up and dipole.", "The comparison with measurements had each search's own bare slabs and joined cell, so it doesn't test a work that is found this way."]}, "run_times": ["structure search with the learned potential PET-MAD and D3 (176 atoms): 455 s on 16 vCPUs (AMD EPYC).", "r²SCAN+rVV10 potentials and edges of a bulk crystal in our DFT code, 2 runs (8 atoms): 8 to 9 s each on 16 vCPUs (AMD EPYC, Intel Xeon).", "HSE06 band edges of a bulk crystal in our DFT code, 2 runs (8 atoms): 15 to 28 s each on 16 vCPUs (AMD EPYC).", "r²SCAN+rVV10 relaxation of a slab in our DFT code, 5 runs (80 to 176 atoms): 67 to 454 s each on 16 vCPUs (Intel Xeon).", "r²SCAN+rVV10 single point of a slab in our DFT code, 2 runs (176 atoms): 288 to 443 s each on 60 vCPUs (Intel Xeon).", "r²SCAN+rVV10 single point of a slab in our DFT code, 3 runs (80 to 96 atoms): 82 to 287 s each on 16 vCPUs (AMD EPYC, Intel Xeon).", "r²SCAN+rVV10 relaxation of the film that starts from the table's slab in our DFT code (80 atoms): 117 s on 16 vCPUs (Intel Xeon).", "r²SCAN+rVV10 single point of the film that starts from the table's slab in our DFT code (80 atoms): 222 s on 16 vCPUs (Intel Xeon).", "HSE06 band edges of CuBSe₂, at listed points and over the zone, in our DFT code (8 atoms): 20 s on 16 vCPUs (Intel Xeon).", "HSE06 band edges of Cu₃NbS₄, at listed points and over the zone, in our DFT code (8 atoms): 17 s on 16 vCPUs (AMD EPYC)."]}